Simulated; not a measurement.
{"subject": "Segregation of Si to the Σ3 (111)[1-10] symmetric tilt boundary of Ta (bcc)", "series": ["Guests at the Σ3 (111)[1-10] symmetric tilt boundary of Ta (bcc), in which the guest changes", "Si at the grain boundaries of Ta (bcc), in which the boundary changes", "Si at the Σ3 (111)[1-10] symmetric tilt boundary of bcc metals, in which the host changes"], "method": "Plane-wave PAW r²SCAN, at a cutoff of 330 eV, with no spin–orbit coupling, zero-point energy or entropy. The periodic cell has 118 sites and one guest for every 0.76 nm² of the boundary, 9.3 Å from its images. Its size is fixed, and its second boundary, whose atoms are held, is 14.3 Å away. The learned potential PET-MAD proposed forms at the boundary from 65 starts. r²SCAN relaxed 6 of those forms, mostly the likeliest to be lowest. The perfect crystal, in a cell of 128 sites, was searched likewise. The starts had the guest both on sites and in holes, and an atom that it replaces goes to the perfect crystal. A guest beside a vacancy wasn't tried, and a large one may lie lower there. Relaxations ran to 0.015 eV/Å, looser than the program's default, on 6 k-points with a Gaussian smearing of 0.25 eV. Each energy is a single point on 30 k-points, at a smearing of 0.15 eV, with a search for lower electronic states, extrapolated to no smearing. In those the program solves a few k-points and interpolates to the rest, which isn't its default, and the search's trials take a coarser mesh. The other cells' meshes are about as dense. The other methods are such single points on r²SCAN's lowest structures, scaled to their own volume of Ta: PBEsol (300 eV, lengths × 0.9924) and RPBE (300 eV, lengths × 1.0104). Neighbours are an element's atoms up to 1.25 times as far as its nearest. A segregation energy is a form's energy less that of the guest's lowest form in the perfect crystal, so a negative one means that the boundary binds it. Whether the guest would dissolve or precipitate isn't tested.", "known_errors": "In our tests on 14 cases in metals, twice the area moved the lowest segregation energy by 0.04 eV on average (6% of the mean size, and at most 0.20 eV), and the change in the work of separation by 0.05 eV on average (5% of the mean size, and at most 0.39 eV). Harder searches on other potentials found a form over 0.05 eV lower, in the bulk or at the boundary, in none of 40 random cases, and on the faces in 1 of 40.", "lab_check": "This sort missed its lab check, of segregation energies in metals. Differences between guests' enthalpies in one metal were off by 0.43 eV, or 139% of their measured size. The median of three of our higher-energy boundaries stood for a polycrystal. Ours is the lowest site's energy at 0 K, while a measurement is made hot, and averages over many sites.", "clean_boundary": {"method": "r²SCAN", "crystal": "bcc", "sigma": 3, "disorientation_deg": 60.0, "energy_J_m2": 1.348, "excess_volume_A": 0.2, "work_of_separation_J_m2": 4.56, "roomiest_hole_radius_A": 2.12, "roomiest_hole_radius_in_the_bulk_A": 1.85, "repeat_in_coincidence_cells": 4, "found_by": "A search of 24,973 trials on interatomic potentials, ranked by the learned PET-MAD, varied the grains' slide, the boundary's number of atoms and its repeat, at the crystal's composition. r²SCAN relaxed the lowest candidates, and this is the lowest of those that ended soundly, or the simplest that ties with it."}, "in_the_perfect_crystal": [{"form": "in place of Ta", "r²SCAN": {"site_without_the_guest": {"neighbours": "14 Ta at a mean 3.05 Å", "Voronoi_volume_A3": 18.0}, "guest_to_neighbours_A": {"Ta": [2.84, 2.84, 2.84, 2.84, 2.84, 2.84, 2.84, 2.85, 3.3, 3.3, 3.3, 3.3, 3.3, 3.3]}, "guest_Voronoi_volume_A3": 17.7, "largest_move_of_the_host_A": 0.02, "guest_Bader_charge_e": -1.13}}], "at_the_boundary": [{"form": "in place of Ta, 2.6 Å from the plane (the tightest site)", "such_places_per_nm2": 2.64, "r²SCAN": {"site_without_the_guest": {"neighbours": "11 Ta at a mean 2.89 Å", "Voronoi_volume_A3": 16.9}, "guest_off_that_site_A": 0.35, "guest_to_neighbours_A": {"Ta": [2.54, 2.57, 2.67, 2.67, 2.67, 2.92, 2.92, 2.92, 2.99, 2.99, 2.99]}, "guest_Voronoi_volume_A3": 15.6, "largest_move_of_the_host_A": 0.38, "guest_Bader_charge_e": -1.29, "segregation_energy_eV": -1.71}}, {"form": "in place of Ta, on the plane", "such_places_per_nm2": 1.32, "r²SCAN": {"site_without_the_guest": {"neighbours": "11 Ta at a mean 2.89 Å", "Voronoi_volume_A3": 17.3}, "guest_to_neighbours_A": {"Ta": [2.54, 2.54, 2.85, 2.85, 2.85, 2.92, 2.92, 2.92, 2.92, 2.92, 2.92]}, "guest_Voronoi_volume_A3": 16.3, "largest_move_of_the_host_A": 0.07, "guest_Bader_charge_e": -1.26, "segregation_energy_eV": -1.46}}, {"form": "in place of Ta, 2.5 Å from the plane", "such_places_per_nm2": 7.93, "r²SCAN": {"site_without_the_guest": {"neighbours": "11 Ta at a mean 2.95 Å", "Voronoi_volume_A3": 17.9}, "guest_off_that_site_A": 0.38, "guest_to_neighbours_A": {"Ta": [2.61, 2.69, 2.71, 2.76, 2.76, 2.8, 2.93, 2.94, 3.04, 3.07, 3.07]}, "guest_Voronoi_volume_A3": 16.6, "largest_move_of_the_host_A": 0.35, "guest_Bader_charge_e": -1.33, "segregation_energy_eV": -1.12}}, {"form": "near a site of Ta, whose atom it has pushed into a hole, on the plane", "such_places_per_nm2": 3.96, "r²SCAN": {"site_without_the_guest": {"neighbours": "12 Ta at a mean 2.96 Å", "Voronoi_volume_A3": 18.1}, "guest_off_that_site_A": 0.99, "guest_to_neighbours_A": {"Ta": [2.5, 2.51, 2.66, 2.66, 2.67, 2.98, 2.98, 2.99, 3.0, 3.0, 3.0]}, "guest_Voronoi_volume_A3": 15.6, "largest_move_of_the_host_but_for_the_pushed_atom_A": 1.0, "guest_Bader_charge_e": -1.29, "segregation_energy_eV": -0.85}}, {"form": "in place of Ta, 1.4 Å from the plane", "such_places_per_nm2": 2.64, "r²SCAN": {"site_without_the_guest": {"neighbours": "11 Ta at a mean 2.97 Å", "Voronoi_volume_A3": 18.5}, "guest_to_neighbours_A": {"Ta": [2.7, 2.71, 2.71, 2.71, 2.77, 2.93, 2.93, 2.93, 3.22, 3.22, 3.22]}, "guest_Voronoi_volume_A3": 17.7, "largest_move_of_the_host_A": 0.23, "guest_Bader_charge_e": -1.25, "segregation_energy_eV": -0.76}}, {"form": "in place of Ta, on the plane", "such_places_per_nm2": 3.96, "r²SCAN": {"site_without_the_guest": {"neighbours": "12 Ta at a mean 2.96 Å", "Voronoi_volume_A3": 18.1}, "guest_off_that_site_A": 0.55, "guest_to_neighbours_A": {"Ta": [2.62, 2.63, 2.75, 2.76, 2.78, 2.78, 2.78, 2.78, 2.9, 2.9]}, "guest_Voronoi_volume_A3": 16.4, "largest_move_of_the_host_A": 0.31, "guest_Bader_charge_e": -1.23, "segregation_energy_eV": -0.5}}], "lowest_form": {"segregation_energy_eV": {"r²SCAN": -1.71, "PBEsol": -1.63, "RPBE": -1.63}, "agreement": "The methods agree on the sign. In r²SCAN, PBEsol and RPBE the boundary binds the guest. They span 0.08 eV, or 5% of the largest."}, "cohesion": {"method": "The cell is parted at the weakest cut that was found for the clean boundary (others may be as weak) by 13 Å of vacuum, with a dipole correction, and relaxed. The change in the work of separation is the guest's energy on the faces less that in its lowest form at the boundary (Rice and Wang's measure), so a positive one strengthens it and a negative one embrittles it. This is ideal brittle parting, with no plasticity, and it matters only as far as the guest gathers there. r²SCAN relaxed 4 of the potential's forms on the faces. Some places that would also draw an added Ta atom out of the perfect crystal aren't counted for an added guest.", "lab_check": "This sort passed its lab check, of the sign of a guest's effect on cohesion in metals. Most of those measurements are loose, and the size of the change is unchecked.", "doubts": ["Some of these results are doubtful; see the notes after them."], "with_the_guest_in_its_lowest_form_on_or_just_under_either_face": {"form": "in place of Ta, 1.1 Å beneath the outermost plane of a face, though open to the vacuum", "r²SCAN": {"site_without_the_guest": {"neighbours": "7 Ta at a mean 2.91 Å"}, "guest_to_neighbours_A": {"Ta": [2.54, 2.77, 2.77, 2.77, 2.96, 2.96, 2.96]}, "largest_move_of_the_host_A": 0.17, "guest_Bader_charge_e": -1.11, "change_in_work_function_eV": 0.18, "segregation_energy_eV": -1.56}, "change_in_work_of_separation_eV_per_guest": {"r²SCAN": 0.15, "PBEsol": 0.16, "RPBE": 0.15}, "at_this_coverage": {"r²SCAN": {"J_m2": 0.03, "percent_of_the_clean_work": 0.7}}, "agreement": "The methods agree on the sign. In r²SCAN, PBEsol and RPBE it raises the work of separation of the boundary. They span 0.01 eV, or 6% of the largest."}, "with_the_guest_left_where_that_cut_finds_it": {"form": "in place of Ta, 1.9 Å beneath the outermost plane of a face, though open to the vacuum", "r²SCAN": {"site_without_the_guest": {"neighbours": "10 Ta at a mean 2.96 Å"}, "guest_to_neighbours_A": {"Ta": [2.71, 2.77, 2.77, 2.78, 2.83, 2.83, 2.83, 3.12, 3.12, 3.12]}, "largest_move_of_the_host_A": 0.16, "guest_Bader_charge_e": -1.33, "change_in_work_function_eV": -0.17, "segregation_energy_eV": -1.44}, "change_in_work_of_separation_eV_per_guest": {"r²SCAN": 0.27, "PBEsol": 0.38, "RPBE": 0.26}, "at_this_coverage": {"r²SCAN": {"J_m2": 0.06, "percent_of_the_clean_work": 1.3}}, "agreement": "The methods agree on the sign. In r²SCAN, PBEsol and RPBE it raises the work of this parting, which isn't the easiest. They span 0.12 eV, or 32% of the largest."}, "notes_on_the_results": {"doubts": ["In r²SCAN, on the faces, the cell without the guest is magnetic, which may be an artefact."]}}, "structure": {"about": "The lowest form at the boundary, relaxed in r²SCAN, in Å, from the guest outwards. The boundary is normal to z.", "cell": [[9.347, 0.0, 0.0], [4.674, 8.095, 0.0], [0.0, 0.0, 28.55]], "atoms": "Si 0.00 0.00 0.00; Ta 0.00 0.00 -2.54; Ta 0.00 0.00 2.57; Ta -2.30 1.33 -0.26; Ta 2.30 1.33 -0.26; Ta 0.00 -2.66 -0.26; Ta 0.00 2.56 1.42; Ta -2.21 -1.28 1.41; Ta 2.22 -1.28 1.41; Ta 0.00 2.67 -1.35; Ta -2.31 -1.34 -1.35; Ta 2.31 -1.34 -1.35; Ta 2.49 1.44 3.05; Ta -2.49 1.44 3.06; Ta 0.00 -2.88 3.06; Ta 0.00 -2.72 -3.21; Ta -2.35 1.36 -3.22; Ta 2.35 1.36 -3.22; Ta 2.44 3.99 0.52; Ta 4.67 0.12 0.52; Ta 0.00 2.70 -4.17; Ta 2.34 -1.35 -4.17; Ta -2.34 -1.35 -4.17; Ta -2.25 -1.30 4.38; Ta 2.25 -1.30 4.38; Ta 0.00 2.60 4.38; Ta 2.35 4.04 -2.24; Ta 4.67 0.01 -2.24; Ta 0.00 0.00 5.34; Ta 0.00 0.00 -5.34; Ta -4.67 -2.70 0.18; Ta 4.67 2.70 -1.29; Ta -4.67 -0.99 2.94; Ta -3.20 -3.55 2.94; Ta 4.68 2.70 1.53; Ta -4.67 -2.70 -3.12; Ta 0.00 -2.74 -6.09; Ta 2.37 1.37 -6.09; Ta -2.37 1.37 -6.09; Ta 0.00 -2.62 6.23; Ta 2.28 1.31 6.23; Ta -2.27 1.31 6.23; Ta 4.67 2.70 -4.17; Ta 2.34 4.05 -5.11; Ta -2.34 4.05 -5.11; Ta -4.67 0.00 -5.11; Ta 4.67 2.70 4.38; Ta 2.45 3.98 5.40; Ta 4.68 0.13 5.40; Ta 0.00 2.67 -7.02; Ta -2.31 -1.33 -7.02; Ta 2.31 -1.33 -7.02; Ta -6.15 -3.55 2.94; Ta -2.38 -1.37 7.21; Ta 2.38 -1.37 7.21; Ta 0.00 2.75 7.21; Ta -4.67 -2.70 5.57; Ta 6.91 3.99 0.52; Ta -4.67 -2.70 -5.97; Ta 0.00 0.00 8.19; Ta 7.00 4.04 -2.24; Ta 0.00 0.00 -8.64; Ta 4.67 2.70 -7.04; Ta 4.67 2.70 7.21; Ta -2.37 -4.03 -8.00; Ta -4.67 -0.04 -8.00; Ta -2.44 1.41 -8.87; Ta 0.00 -2.82 -8.87; Ta 2.45 1.41 -8.87; Ta 4.67 0.02 8.18; Ta 2.36 4.04 8.18; Ta 0.00 -2.68 9.11; Ta -2.33 1.34 9.11; Ta 2.33 1.34 9.11; Ta 6.90 3.98 5.40; Ta -2.42 -1.40 -9.85; Ta 2.43 -1.40 -9.85; Ta 0.00 2.80 -9.85; Ta -4.67 -2.70 -8.73; Ta -2.33 -1.35 10.07; Ta 0.00 2.69 10.07; Ta 2.33 -1.35 10.07; Ta -4.67 -2.70 9.01; Ta 0.00 0.00 11.12; Ta 4.67 2.70 -9.91; Ta -6.98 -4.03 -8.00; Ta 4.67 2.70 10.07; Ta -1.48 0.85 -11.33; Ta 0.00 -1.70 -11.33; Ta 1.48 0.85 -11.33; Ta 6.99 4.04 8.18; Ta -2.34 -4.05 11.02; Ta -4.67 -0.01 11.02; Ta 2.50 3.95 -11.33; Ta 4.67 0.19 -11.33; Ta -2.36 1.36 11.96; Ta 2.36 1.36 11.96; Ta 0.00 -2.72 11.96; Ta -4.67 -2.70 -11.33; Ta -4.67 -2.70 11.88; Ta -2.42 -1.40 -12.81; Ta 2.43 -1.40 -12.81; Ta 0.00 2.80 -12.81; Ta 0.00 2.66 12.91; Ta -2.30 -1.33 12.91; Ta 2.30 -1.33 12.91; Ta -7.01 -4.05 11.02; Ta 6.85 3.95 -11.33; Ta 4.67 2.70 -12.75; Ta 4.67 2.70 12.93; Ta 0.00 0.00 -14.01; Ta 0.00 -2.82 -13.79; Ta 2.45 1.41 -13.79; Ta -2.45 1.41 -13.79; Ta -2.37 -4.03 13.89; Ta -4.67 -0.04 13.89; Ta -4.67 -2.70 -13.93; Ta -6.98 -4.03 13.89"}, "run_times": ["relaxations with the learned potential PET-MAD, which propose the guest's sites, 3 runs (118 to 128 atoms): 92 to 148 s each on 16 vCPUs (AMD EPYC, Intel Xeon).", "r²SCAN relaxation, 13 runs (118 to 129 atoms): 135 to 1,571 s each on 8 vCPUs (AMD EPYC, AMD EPYC 9755, Intel Xeon).", "r²SCAN single point, with a search for lower electronic states, in the DFT code, 5 runs (118 to 128 atoms): 41 to 218 s each on one H100.", "r²SCAN single point, with a search for lower electronic states, in the DFT code, 8 runs (118 to 128 atoms): 625 to 1,707 s each on 16 vCPUs (AMD EPYC, Intel Xeon, Intel Xeon 6975P-C).", "PBEsol stresses of the perfect crystal, for its lattice, in the DFT code (1 atoms): 38 s on 16 vCPUs (Intel Xeon).", "PBEsol single point, with a search for lower electronic states, in the DFT code, 2 runs (128 atoms): 194 to 310 s each on 16 vCPUs (AMD EPYC, AMD EPYC 9755).", "RPBE stresses of the perfect crystal, for its lattice, in the DFT code (1 atoms): 9 s on 16 vCPUs (Intel Xeon).", "RPBE single point, with a search for lower electronic states, in the DFT code, 2 runs (128 atoms): 235 to 466 s each on 16 vCPUs (Intel Xeon, Intel Xeon 6975P-C).", "PBEsol single point, with a search for lower electronic states, in the DFT code, 5 runs (118 atoms): 29 to 49 s each on one H100.", "RPBE single point, with a search for lower electronic states, in the DFT code, 5 runs (118 atoms): 29 to 52 s each on one H100.", "r²SCAN relaxation, in which at least one calculation stopped for want of memory, 6 runs: 412 to 1,414 s each on 8 vCPUs (AMD EPYC, AMD EPYC 9755).", "r²SCAN relaxation, 6 runs (118 atoms): 52 to 84 s each on one H100."]}